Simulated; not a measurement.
{"material": "P6/mmm SrAg₅(10-10) on Pnma GeS(100)", "family": "metals on semiconductors and insulators", "design": {"substrate": "GeS", "film": "SrAg5", "fit": 1}, "method": "One abrupt interface between two stoichiometric slabs in vacuum, at 0 K, with the film strained to the substrate. Indices are on the axes of each space group's standard setting. Each crystal was relaxed beforehand in r²SCAN+rVV10 in VASP. The learned potential PET-MAD ranked its faces and endings, and with D3 chose the arrangement, and but for magnetic metals and some other magnets set the film's thinning and inner displacements and each slab's far face, which DFT holds as they are. r²SCAN+rVV10 in our DFT code (PAW, 480 eV, dipole correction) relaxed up to 6 Å on each side of the interface, and the same atoms of each slab alone, for up to three pairs of endings. The values are those of the pair with the highest work of separation less the cost of its two cuts, which is the potential's less what the bare slabs gain in DFT. Band edges are those of the unstrained bulk crystals in HSE06, plus any spin–orbit shift from r²SCAN in VASP, lined up by the atoms' potentials in each slab's middle, and followed to the interface along any field there.", "check_against_measurements": {"summary": "The barriers were compared with published measurements on 249 pairs, whatever face was measured and with a pair's two barriers related by its measured gap, and were 0.45 eV off for electrons and 0.53 for holes (root mean square), with the largest misses on wide gaps. Their differences between two substrates under one metal beat predicting none, though for electrons only narrowly without the gaps of over 5 eV, but those between two metals on one substrate didn't: they were 0.44 eV off against 0.38, though 70% of those measured at 0.2 eV or more had the right sign. The works were compared with those of 62 pairs, mostly from liquid drops on ceramics or glass and then raised by 28% (the median by which the solid metals' calculated surface energies exceed their liquids' measured surface tensions), and were 0.76 J/m² too high on average, most of all on nitrides, SiC and diamond, and their differences were worse than predicting none (1.04 against 0.54 J/m²). The dipole is unchecked. Where two metals' barriers were calculated to differ by 0.65 eV or more, the measured difference was typically a third of that, so a ranking of metals is the calculation's, and may not hold in real contacts. The 25 electron barriers that were calculated at 0.6 eV or less, with 1.5 eV or more for holes, were 0.5 eV too low on average. About a fifth of the library was added after this comparison: most of its magnets, ordered alloys and semimetals, every crystal of over 24 atoms, and those with Pr, Nd or a noble gas. Eleven electron barriers with those metals, seven of them Cr's, were then 0.77 eV off, or 0.43 without Cr on BN, which was 2.2 eV too low. Three more were stopped unfinished.", "properties": {"electron barrier": {"bar": "missed, with an error in a change of substrate of 0.63 eV, against a bar of 0.40 and 1.31 for predicting no change", "least_change_taken_as_resolved": "0.65 eV"}, "hole barrier": {"bar": "missed, with an error in a change of substrate of 0.80 eV, against a bar of 0.40 and 1.71 for predicting no change", "least_change_taken_as_resolved": "0.8 eV"}}, "failed": {"a barrier's change between two metals on one substrate": "an error of 0.44 eV, against a bar of 0.40 and 0.38 for predicting no change", "work of separation": "an error in a change of 1.04 J/m², against a bar of 0.45 and 0.54 for predicting no change"}}, "known_limit": "Against measurements of liquid metals on crystals with a gap, this method's works of separation did worse than predicting no change. They are those of ideal, clean faces, and can be many times the measured ones, above all on diamond, SiC and nitrides.", "warnings": ["Nothing tests how far the two crystals would react in time, or whether this interface could be grown. Other faces, endings or oxygen contents can give very different values."], "substrate": {"formula": "GeS", "space_group": "Pnma", "lattice_lengths_A": [10.519, 3.602, 4.409], "face": "(100)", "cells_in_the_ending": 1, "outer_planes_before_relaxing": "GeS, GeS at 2.5 Å", "on_the_relaxed_bare_face": "each element's outermost atom lies at a depth of 0.0 Å for Ge and 0.3 Å for S", "hse06_gap_eV": 1.69, "r2scan_rvv10_gap_without_spin_orbit_coupling_eV": 1.3, "spin_orbit_coupling_included": true, "bare_ionisation_energy_eV": 5.16, "bare_electron_affinity_eV": 3.47}, "film": {"formula": "SrAg5", "space_group": "P6/mmm", "lattice_lengths_A": [5.697, 5.697, 4.548], "face": "(10-10)", "cells_in_the_ending": 1, "outer_planes_before_relaxing": "SrAg, Ag at 1.6 Å, Ag₂ at 2.5 Å", "on_the_relaxed_bare_face": "each element's outermost atom lies at a depth of 0.0 Å for Ag and 0.0 Å for Sr", "note": "The lattice lengths are the unstrained crystal's, and the bare levels the strained film's.", "bare_work_function_eV": 3.05}, "fit": "3 cells of SrAg₅(10-10) on 5 of GeS(100), with [1-210] along [011], in 79.4 Å² and 154 atoms; the film is strained by +2.2% and −0.1% in the plane and −0.9% along its normal", "values": {"electron_barrier_eV": 0.52, "hole_barrier_eV": 1.17, "work_of_separation_J_per_m2": 0.93, "shortest_distance_across_A": 2.7, "interface_dipole_eV": -0.95}, "standard_errors": {}, "definitions": {"electron_barrier_eV": "The substrate's conduction edge less the Fermi level.", "hole_barrier_eV": "The Fermi level less the substrate's valence edge.", "work_of_separation_J_per_m2": "The energy to part the interface into two relaxed slabs, with the film still strained.", "shortest_distance_across_A": "The shortest distance between an atom of the substrate and one of the film.", "interface_dipole_eV": "How far joining raises the film's levels against the substrate's, from where a common vacuum level puts them."}, "search": ["the learned potential PET-MAD, with D3's dispersion, relaxed 32 placings of 2 pairs of endings, and has a work of separation of 1.01 J/m² for this one", "GeS ends, before relaxing and in one cell of its face, in GeS, GeS at 2.5 Å", "SrAg₅ ends, before relaxing and in one cell of its face, in SrAg, Ag at 1.6 Å, Ag₂ at 2.5 Å"], "other_endings": ["in the same DFT with SrAg₅ ending in Ag, Ag₂ at 0.8 Å, Ag at 1.6 Å, which ranks 0.19 J/m² behind: electron barrier 0.68 eV, hole barrier 1.01 eV, dipole +0.10 eV and work of separation 0.74 J/m², with a bare work function of 4.25 eV for SrAg₅ and Ag–S nearest across (its joined cell's furthest atom, of Ag, moved 0.33 Å)"], "bonding": "shortest distance across 2.70 Å (Ag–Ge, the film's atom first); contacts within 1.17 times their covalent radii and 0.7 Å of both atoms' shortest: Ag–Ge 3.8 per nm² at 2.70–2.89 Å, Ag–S 1.3 per nm² at 2.91 Å, Sr–S 3.8 per nm² at 2.93–3.17 Å, Sr–Ge 5.0 per nm² at 3.15–3.35 Å", "structure": {"cell_A": [[3.602, 4.409, 0.0], [-10.806, 8.819, 0.0], [0.0, 0.0, 53.76]], "symbols": "Ge S S Ge Ge S S Ge Ge S S Ge Ge S S Ge Ge S S Ge Ge S S Ge Ge S S Ge Ge S S Ge Ge S S Ge Ge S S Ge Ge S S Ge Ge S S Ge Ge S S Ge Ge S S Ge Ge S S Ge Ge S S Ge Ge S S Ge Ge S S Ge Ge S S Ge Ge S S Ge Ge S S Ge Ge S S Ge Ge S S Ge Ge S S Ge Ge S S Ge Ag Ag Ag Ag Sr Ag Ag Ag Ag Ag Sr Ag Ag Ag Ag Ag Sr Ag Ag Ag Ag Ag Sr Ag Ag Ag Ag Ag Sr Ag Ag Ag Ag Ag Sr Ag Ag Ag Ag Ag Sr Ag Ag Ag Ag Ag Sr Ag Ag Ag Ag Ag Sr Ag", "substrate_atoms": 100, "positions_from_the_learned_potential_A": [[-8.11, 7.06, 7.34], [-9.9, 8.66, 7.65], [-4.5, 10.87, 9.68], [-6.3, 9.28, 9.98], [-8.1, 8.24, 12.7], [-6.3, 11.05, 13.0], [-4.5, 8.85, 15.07], [-6.3, 10.44, 15.36], [-8.1, 7.19, 17.96], [-9.91, 8.79, 18.26], [-4.5, 10.99, 20.33], [-6.3, 9.4, 20.62], [-8.1, 8.24, 23.22], [-6.3, 11.05, 23.52], [-4.5, 8.85, 25.59], [-6.3, 10.44, 25.88], [-8.1, 7.09, 28.48], [-9.85, 8.75, 28.86], [-4.47, 10.74, 30.98], [-6.33, 9.23, 31.26], [-0.9, 7.06, 7.34], [-2.7, 8.66, 7.65], [-0.9, 6.47, 9.68], [-2.7, 4.87, 9.98], [-4.5, 3.83, 12.7], [-2.7, 6.64, 13.0], [-0.9, 4.44, 15.07], [-2.7, 6.03, 15.36], [-0.9, 7.19, 17.96], [-2.7, 8.79, 18.26], [-0.9, 6.58, 20.33], [-2.7, 4.99, 20.62], [-4.5, 3.83, 23.22], [-2.7, 6.64, 23.52], [-0.9, 4.44, 25.59], [-2.7, 6.03, 25.88], [-0.87, 7.03, 28.42], [-2.66, 8.66, 28.8], [-0.96, 6.28, 30.95], [-2.79, 4.87, 31.41], [-4.5, 7.06, 7.34], [-6.3, 8.66, 7.65], [-4.5, 6.47, 9.68], [-2.7, 9.28, 9.98], [-4.5, 8.24, 12.7], [-6.3, 6.64, 13.0], [-4.5, 4.44, 15.07], [-6.3, 6.03, 15.36], [-4.5, 7.19, 17.96], [-6.3, 8.79, 18.26], [-4.5, 6.58, 20.33], [-2.7, 9.4, 20.62], [-4.5, 8.24, 23.22], [-6.3, 6.64, 23.52], [-4.5, 4.44, 25.59], [-6.3, 6.03, 25.88], [-4.5, 7.07, 28.49], [-6.31, 8.65, 28.87], [-4.51, 6.5, 30.92], [-2.57, 9.18, 31.08], [-8.11, 11.46, 7.34], [0.9, 4.25, 7.65], [-8.1, 10.87, 9.68], [-9.9, 9.28, 9.98], [2.7, 3.83, 12.7], [0.9, 2.24, 13.0], [-8.1, 8.85, 15.07], [0.9, 1.63, 15.36], [-8.1, 11.6, 17.96], [0.9, 4.38, 18.26], [-8.1, 10.99, 20.33], [-9.91, 9.4, 20.62], [2.7, 3.83, 23.22], [0.9, 2.24, 23.52], [-8.1, 8.85, 25.59], [0.9, 1.63, 25.88], [-8.08, 11.53, 28.51], [0.82, 4.16, 28.93], [-8.03, 10.96, 30.95], [-9.72, 9.3, 31.18], [-0.9, 2.65, 7.34], [-2.7, 4.25, 7.65], [-0.9, 2.06, 9.68], [0.9, 4.87, 9.98], [-0.9, 3.83, 12.7], [-2.7, 2.24, 13.0], [2.7, 4.44, 15.07], [0.9, 6.03, 15.36], [-0.9, 2.78, 17.96], [-2.7, 4.38, 18.26], [-0.9, 2.17, 20.33], [0.9, 4.99, 20.62], [-0.9, 3.83, 23.22], [-2.7, 2.24, 23.52], [2.7, 4.44, 25.59], [0.9, 6.03, 25.88], [-1.0, 2.55, 28.61], [-2.73, 4.16, 28.91], [-0.99, 1.86, 31.19], [0.78, 4.66, 31.27], [3.28, 4.02, 46.42], [-1.25, 2.15, 45.73], [0.61, 4.42, 45.73], [-9.32, 10.63, 45.12], [-7.52, 12.83, 43.35], [-0.31, 3.28, 43.36], [-9.32, 10.63, 41.76], [0.59, 4.38, 40.94], [-1.21, 2.18, 40.94], [-7.52, 12.83, 40.13], [-9.32, 10.63, 38.5], [1.49, 5.48, 38.5], [3.29, 4.04, 36.89], [-1.25, 2.2, 35.98], [0.62, 4.36, 36.02], [-9.4, 10.53, 35.26], [3.13, 3.87, 33.67], [-0.26, 3.41, 33.53], [-0.32, 6.96, 46.42], [-4.85, 5.09, 45.73], [-2.99, 7.36, 45.73], [-2.12, 4.75, 45.12], [-0.31, 6.96, 43.35], [-3.92, 6.22, 43.36], [-2.12, 4.75, 41.76], [-3.02, 7.32, 40.94], [-4.82, 5.12, 40.94], [-0.31, 6.95, 40.13], [-2.12, 4.75, 38.5], [-2.12, 8.42, 38.5], [-0.31, 6.94, 36.91], [-4.79, 5.11, 36.1], [-3.0, 7.35, 36.06], [-2.04, 4.83, 35.28], [-0.31, 7.13, 33.71], [-3.94, 6.22, 33.68], [-3.92, 9.9, 46.42], [-8.45, 8.03, 45.73], [-6.6, 10.3, 45.73], [-5.72, 7.69, 45.12], [-3.92, 9.89, 43.35], [-7.52, 9.16, 43.36], [-5.72, 7.69, 41.76], [-6.62, 10.26, 40.94], [-8.42, 8.06, 40.94], [-3.92, 9.89, 40.13], [-5.72, 7.69, 38.5], [-5.72, 11.36, 38.5], [-3.92, 9.89, 36.96], [-8.45, 8.02, 36.04], [-6.67, 10.26, 36.08], [-5.72, 7.67, 35.38], [-3.98, 9.91, 33.85], [-7.46, 9.1, 33.66]], "relaxed_positions_A": [[-8.11, 7.06, 7.34], [-9.9, 8.66, 7.65], [-4.5, 10.87, 9.68], [-6.3, 9.28, 9.98], [-8.1, 8.24, 12.7], [-6.3, 11.05, 13.0], [-4.5, 8.85, 15.07], [-6.3, 10.44, 15.36], [-8.1, 7.19, 17.96], [-9.91, 8.79, 18.26], [-4.5, 10.99, 20.33], [-6.3, 9.4, 20.62], [-8.1, 8.24, 23.22], [-6.3, 11.05, 23.52], [-4.5, 8.85, 25.59], [-6.3, 10.44, 25.88], [-8.1, 7.2, 28.51], [-9.8, 8.88, 28.87], [-4.47, 10.82, 30.99], [-6.36, 9.27, 31.26], [-0.9, 7.06, 7.34], [-2.7, 8.66, 7.65], [-0.9, 6.47, 9.68], [-2.7, 4.87, 9.98], [-4.5, 3.83, 12.7], [-2.7, 6.64, 13.0], [-0.9, 4.44, 15.07], [-2.7, 6.03, 15.36], [-0.9, 7.19, 17.96], [-2.7, 8.79, 18.26], [-0.9, 6.58, 20.33], [-2.7, 4.99, 20.62], [-4.5, 3.83, 23.22], [-2.7, 6.64, 23.52], [-0.9, 4.44, 25.59], [-2.7, 6.03, 25.88], [-0.83, 6.98, 28.49], [-2.65, 8.66, 28.79], [-0.99, 6.15, 30.99], [-2.9, 4.88, 31.39], [-4.5, 7.06, 7.34], [-6.3, 8.66, 7.65], [-4.5, 6.47, 9.68], [-2.7, 9.28, 9.98], [-4.5, 8.24, 12.7], [-6.3, 6.64, 13.0], [-4.5, 4.44, 15.07], [-6.3, 6.03, 15.36], [-4.5, 7.19, 17.96], [-6.3, 8.79, 18.26], [-4.5, 6.58, 20.33], [-2.7, 9.4, 20.62], [-4.5, 8.24, 23.22], [-6.3, 6.64, 23.52], [-4.5, 4.44, 25.59], [-6.3, 6.03, 25.88], [-4.51, 7.12, 28.47], [-6.29, 8.71, 28.79], [-4.55, 6.57, 30.91], [-2.59, 9.25, 31.05], [-8.11, 11.46, 7.34], [0.9, 4.25, 7.65], [-8.1, 10.87, 9.68], [-9.9, 9.28, 9.98], [2.7, 3.83, 12.7], [0.9, 2.24, 13.0], [-8.1, 8.85, 15.07], [0.9, 1.63, 15.36], [-8.1, 11.6, 17.96], [0.9, 4.38, 18.26], [-8.1, 10.99, 20.33], [-9.91, 9.4, 20.62], [2.7, 3.83, 23.22], [0.9, 2.24, 23.52], [-8.1, 8.85, 25.59], [0.9, 1.63, 25.88], [-8.05, 11.74, 28.45], [0.94, 4.4, 28.77], [-7.95, 11.06, 30.92], [-9.75, 9.58, 31.2], [-0.9, 2.65, 7.34], [-2.7, 4.25, 7.65], [-0.9, 2.06, 9.68], [0.9, 4.87, 9.98], [-0.9, 3.83, 12.7], [-2.7, 2.24, 13.0], [2.7, 4.44, 15.07], [0.9, 6.03, 15.36], [-0.9, 2.78, 17.96], [-2.7, 4.38, 18.26], [-0.9, 2.17, 20.33], [0.9, 4.99, 20.62], [-0.9, 3.83, 23.22], [-2.7, 2.24, 23.52], [2.7, 4.44, 25.59], [0.9, 6.03, 25.88], [-0.84, 2.77, 28.51], [-2.76, 4.18, 28.86], [-0.72, 2.42, 31.03], [0.59, 4.37, 31.44], [3.25, 4.03, 46.51], [-1.28, 2.16, 45.81], [0.57, 4.43, 45.81], [-9.36, 10.65, 45.2], [-7.55, 12.85, 43.43], [-0.35, 3.3, 43.45], [-9.35, 10.64, 41.84], [0.55, 4.4, 41.03], [-1.25, 2.19, 41.03], [-7.55, 12.85, 40.21], [-9.35, 10.64, 38.58], [1.45, 5.5, 38.58], [3.26, 4.03, 36.93], [-1.3, 2.18, 36.1], [0.56, 4.35, 36.19], [-9.44, 10.53, 35.33], [3.1, 3.88, 33.61], [-0.33, 3.38, 33.77], [-0.36, 6.97, 46.51], [-4.88, 5.1, 45.81], [-3.03, 7.37, 45.81], [-2.15, 4.77, 45.2], [-0.35, 6.97, 43.43], [-3.95, 6.24, 43.45], [-2.15, 4.76, 41.84], [-3.05, 7.33, 41.03], [-4.85, 5.13, 41.03], [-0.35, 6.97, 40.21], [-2.15, 4.76, 38.58], [-2.15, 8.44, 38.58], [-0.36, 6.95, 36.95], [-4.84, 5.13, 36.14], [-3.04, 7.38, 36.11], [-2.11, 4.82, 35.37], [-0.32, 7.09, 33.68], [-3.94, 6.21, 33.73], [-3.96, 9.91, 46.51], [-8.49, 8.04, 45.81], [-6.63, 10.31, 45.81], [-5.76, 7.71, 45.2], [-3.95, 9.91, 43.43], [-7.55, 9.17, 43.45], [-5.75, 7.7, 41.84], [-6.65, 10.27, 41.03], [-8.45, 8.07, 41.03], [-3.95, 9.91, 40.21], [-5.75, 7.7, 38.58], [-5.75, 11.38, 38.58], [-3.96, 9.9, 37.01], [-8.47, 8.02, 36.11], [-6.69, 10.27, 36.15], [-5.75, 7.69, 35.39], [-4.01, 9.94, 33.85], [-7.51, 9.17, 33.73]], "largest_force_eV_per_A": 0.056}, "run_times": ["structure search with the learned potential PET-MAD and D3 (154 atoms): 266 s on 16 vCPUs (AMD EPYC).", "r²SCAN+rVV10 potentials and edges of a bulk crystal in our DFT code (8 atoms): 6 s on 16 vCPUs (Intel Xeon).", "HSE06 band edges of a bulk crystal in our DFT code (8 atoms): 6 s on 16 vCPUs (AMD EPYC).", "r²SCAN+rVV10 relaxation of a slab in our DFT code, 5 runs (54 to 154 atoms): 78 to 784 s each on 16 vCPUs (AMD EPYC).", "r²SCAN+rVV10 single point of a slab in our DFT code, 5 runs (54 to 154 atoms): 50 to 445 s each on 16 vCPUs (AMD EPYC, Intel Xeon)."]}